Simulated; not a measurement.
{"material": "R-3m Ge₄As₂Te₇(0001) on R-3m Ba₂NF(0001)", "family": "junctions of semiconductors and insulators", "design": {"substrate": "Ba2NF", "film": "Ge4As2Te7", "fit": 1}, "method": "One abrupt interface between two stoichiometric slabs in vacuum, at 0 K, with the film strained to the substrate. The bulk runs that line the slabs up are on that build too, but HSE06's edges are from an earlier one, and keep the places that they have there against the middle of r²SCAN+rVV10's gap. Indices are on the axes of each space group's standard setting. Each crystal was relaxed beforehand in r²SCAN+rVV10 in VASP. The learned potential PET-MAD ranked its faces and endings, and with D3 chose the arrangement, and but for magnetic metals and some other magnets set the film's thinning and inner displacements and each slab's far face, which DFT at first holds as they are. On earlier builds of our DFT code (PAW, 480 eV, dipole correction), r²SCAN+rVV10 first relaxed up to 6 Å on each side of the interface, and the same atoms of each slab alone, for up to three pairs of endings. The reported pair is the one that then had the highest work of separation less the cost of its two cuts, which is the potential's less what the bare slabs gain in DFT. Our DFT code's own optimiser moved every atom of the film, in the joined cell and alone, and the substrate's outer layers in the joined cell. The bare substrate stayed as it was. In the joined cell and the film alone the film also started from the evenly strained crystal's heights, and the lower result counts. Band edges are those of the unstrained bulk crystals in HSE06, plus any spin–orbit shift, lined up by the atoms' potentials in each slab's middle, and followed to the interface along any field there. The spin–orbit shifts of Ge₄As₂Te₇ are HSE06's own, on that build. They're how far the whole zone's edges move, against the mean potential, when the coupling is turned on. The spin–orbit shifts of Ba₂NF are from r²SCAN in VASP.", "check_against_measurements": {"summary": "The valence offsets were compared with published measurements on 103 pairs, whatever face was measured, and the conduction offsets on 40, many of them derived from measured gaps. They were 0.91 and 0.93 eV off (root mean square). Half of the valence offsets were within 0.38 eV, but 19 missed by over 1 eV, and the worst by 3.9 eV. Sorted afterwards, those with a face that is said to be made neutral by a partly filled plane, or with a warning of a field, did no better than predicting no change, and those with a gap of over 6 eV were about 1.2 eV off. The work and the dipole are unchecked. About a fifth of the library was added after this comparison: most of its magnets, ordered alloys and semimetals, every crystal of over 24 atoms, and those with Pr, Nd or a noble gas.", "properties": {"valence offset": {"bar": "missed, with a mean error in a change of 0.92 eV, against a bar of 0.35 and 1.76 for predicting no change", "least_change_taken_as_resolved": "0.95 eV"}, "conduction offset": {"bar": "missed, with a mean error in a change of 0.70 eV, against a bar of 0.35 and 1.42 for predicting no change", "least_change_taken_as_resolved": "0.95 eV"}}}, "known_limit": "Our DFT code often warns that a k-mesh, which is shifted off Γ, lacks the crystal's symmetry. For 107 bulk crystals with that warning, the HSE06 gaps were within 0.1 eV of VASP's. Its effect on the slabs is untested.", "warnings": ["Nothing tests how far the two crystals would react in time, or whether this interface could be grown. Other faces, endings or oxygen contents can give very different values."], "caution": "Some of these results are doubtful; see the notes after them.", "substrate": {"formula": "Ba2NF", "space_group": "R-3m", "lattice_lengths_A": [3.977, 3.977, 19.709], "face": "(0001)", "cells_in_the_ending": 2, "outer_planes_before_relaxing": "F, Ba₂ at 1.8 Å", "on_the_relaxed_bare_face": "each element's outermost atom lies at a depth of 0.0 Å for F, 1.2 Å for Ba and 2.7 Å for N", "hse06_gap_eV": 1.84, "r2scan_rvv10_gap_without_spin_orbit_coupling_eV": 1.1, "spin_orbit_coupling_included": true, "bare_ionisation_energy_eV": 3.37, "bare_electron_affinity_eV": 1.53}, "film": {"formula": "Ge4As2Te7", "space_group": "R-3m", "lattice_lengths_A": [4.142, 4.142, 70.963], "face": "(0001)", "cells_in_the_ending": 1, "outer_planes_before_relaxing": "Te, As at 1.5 Å", "on_the_relaxed_bare_face": "each element's outermost atom lies at a depth of 0.0 Å for Te, 1.6 Å for As and 5.3 Å for Ge", "note": "The lattice lengths are the unstrained crystal's, and the bare levels the strained film's.", "hse06_gap_eV": 0.12, "r2scan_rvv10_gap_without_spin_orbit_coupling_eV": 0.11, "spin_orbit_coupling_included": true, "bare_ionisation_energy_eV": 4.38, "bare_electron_affinity_eV": 4.26}, "fit": "2 cells of Ge₄As₂Te₇(0001) on 2 of Ba₂NF(0001), with [1-210] along [11-20], in 27.4 Å² and 58 atoms; the film is strained by −4.0% and −4.0% in the plane, and started at +4.6% along its normal", "values": {"valence_offset_eV": null, "conduction_offset_eV": null, "work_of_separation_J_per_m2": null, "shortest_distance_across_A": 3.22, "interface_dipole_eV": null, "alignment": null}, "standard_errors": {"valence_offset_eV": null, "conduction_offset_eV": null, "interface_dipole_eV": null}, "definitions": {"valence_offset_eV": "The film's valence edge less the substrate's.", "conduction_offset_eV": "The film's conduction edge less the substrate's.", "work_of_separation_J_per_m2": "The energy to part the interface into two relaxed slabs, with the film still strained.", "shortest_distance_across_A": "The shortest distance between an atom of the substrate and one of the film.", "interface_dipole_eV": "How far joining raises the film's levels against the substrate's, from where a common vacuum level puts them.", "standard_errors": "Rough allowances for a field in a slab, charge in r²SCAN's bands or a semimetal's gap on the k-mesh. They aren't statistical, and leave out the method's own error."}, "search": ["Ba₂NF(0001) is made neutral by a partly filled outer plane, and ends, before relaxing and in 2 cells of its face, in F, Ba₂ at 1.8 Å", "Ge₄As₂Te₇ ends, before relaxing and in one cell of its face, in Te, As at 1.5 Å"], "other_endings": [], "bonding": "shortest distance across 3.22 Å (Te–F, the film's atom first); contacts within 1.17 times their covalent radii and 0.7 Å of both atoms' shortest: none", "structure": {"cell_A": [[-1.988, 3.444, 0.0], [-5.965, -3.444, 0.0], [0.0, 0.0, 64.0]], "symbols": "F Ba Ba N N Ba Ba F F Ba Ba N N Ba Ba F F Ba Ba N N Ba Ba F F Ba Ba N N Ba Ba F Te As Te Ge Te Ge Te Ge Te Ge Te As Te Te As Te Ge Te Ge Te Ge Te Ge Te As Te", "substrate_atoms": 32, "positions_from_the_learned_potential_A": [[-2.01, -1.15, 7.39], [-5.93, 1.16, 8.74], [-2.05, 1.11, 8.65], [-3.99, -0.0, 10.13], [-0.01, 0.01, 10.37], [-5.99, -1.16, 11.75], [-1.96, -1.13, 11.71], [-1.99, 1.15, 13.61], [-5.97, 1.15, 13.61], [-3.98, -0.0, 15.39], [-1.99, 3.44, 15.39], [-3.98, 2.3, 16.9], [-5.97, -1.15, 16.9], [-5.97, 1.15, 18.4], [-1.99, 1.15, 18.4], [-1.99, 3.44, 20.18], [-3.98, -0.0, 20.18], [-3.98, 2.3, 21.96], [-5.97, -1.15, 21.96], [-1.99, 1.15, 23.47], [-5.97, 1.15, 23.47], [-3.98, 0.0, 24.97], [-7.95, 0.0, 24.97], [-5.97, -1.15, 26.75], [-3.98, 2.3, 26.75], [-2.05, 1.09, 28.72], [-6.01, 1.1, 28.65], [-1.99, 3.44, 30.26], [-4.01, -0.02, 29.98], [-4.02, 2.25, 31.74], [-6.02, -1.2, 31.71], [-2.03, 1.11, 32.81], [-4.07, -0.07, 56.61], [-6.04, -1.2, 54.97], [-6.06, 1.08, 53.13], [-4.05, -0.05, 51.32], [-6.06, -1.22, 49.59], [-6.05, 1.09, 47.66], [-4.07, -0.07, 45.98], [-6.05, -1.2, 43.96], [-6.05, 1.08, 42.3], [-2.07, 3.39, 40.3], [-6.05, -1.21, 38.59], [-6.05, 1.09, 36.69], [-2.04, 3.41, 35.12], [-2.08, 3.38, 56.61], [-4.05, 2.24, 54.97], [-2.08, 1.08, 53.13], [-2.06, 3.39, 51.32], [-4.07, 2.22, 49.59], [-2.07, 1.09, 47.66], [-2.08, 3.37, 45.98], [-4.06, 2.24, 43.96], [-2.08, 1.08, 42.3], [-4.06, -0.05, 40.3], [-4.05, 2.24, 38.64], [-2.05, 1.11, 36.65], [-4.11, -0.09, 35.04]], "relaxed_positions_A": [[-2.01, -1.15, 7.39], [-5.93, 1.16, 8.74], [-2.05, 1.11, 8.65], [-3.99, -0.0, 10.13], [-0.01, 0.01, 10.37], [-5.99, -1.16, 11.75], [-1.96, -1.13, 11.71], [-1.99, 1.15, 13.61], [-5.97, 1.15, 13.61], [-3.98, -0.0, 15.39], [-1.99, 3.44, 15.39], [-3.98, 2.3, 16.9], [-5.97, -1.15, 16.9], [-5.97, 1.15, 18.4], [-1.99, 1.15, 18.4], [-1.99, 3.44, 20.18], [-3.98, -0.0, 20.18], [-3.98, 2.3, 21.96], [-5.97, -1.15, 21.96], [-1.99, 1.15, 23.47], [-5.97, 1.15, 23.47], [-3.98, -0.0, 24.97], [-7.95, -0.0, 24.97], [-5.97, -1.15, 26.75], [-3.98, 2.3, 26.75], [-1.99, 1.14, 28.59], [-5.96, 1.15, 28.53], [-1.97, 3.45, 30.12], [-3.98, -0.01, 29.88], [-4.0, 2.28, 31.6], [-6.0, -1.17, 31.58], [-2.0, 1.14, 32.67], [-3.9, 0.02, 56.33], [-5.85, -1.06, 54.84], [-5.94, 1.14, 52.86], [-3.91, 0.06, 51.2], [-5.92, -1.15, 49.24], [-5.93, 1.17, 47.34], [-3.94, -0.01, 45.66], [-5.97, -1.14, 44.03], [-6.04, 1.07, 42.09], [-2.04, 3.42, 40.12], [-5.99, -1.19, 38.39], [-6.07, 1.1, 36.39], [-2.09, 3.36, 35.07], [-1.95, 3.44, 56.37], [-3.86, 2.38, 54.69], [-1.93, 1.16, 52.83], [-1.92, 3.49, 50.96], [-3.99, 2.26, 49.26], [-1.97, 1.17, 47.62], [-2.04, 3.38, 45.66], [-3.98, 2.3, 43.74], [-1.97, 1.13, 42.06], [-3.99, 0.0, 40.46], [-4.06, 2.22, 38.55], [-2.02, 1.15, 36.77], [-4.07, -0.09, 34.82]], "largest_force_eV_per_A": 0.005}, "notes_on_the_results": {"warnings": ["Ba₂NF's bare levels, and so the dipole, are those of its partly filled plane, and may be far from a real surface's. So may the line-up, where the crystals hardly bond.", "Spin–orbit coupling may close or invert Ge₄As₂Te₇'s gap, so its edges may be out by a few tenths of an eV.", "In the joined cell, through much of the slab of Ge₄As₂Te₇, some distances between neighbours have changed by about 0.3 Å beyond any strain, so it may no longer have the structure that is named.", "The film is thin, and has vacuum above it, so one under an electrode could keep more polarisation. Where the cell is wide enough, it may have lost its field by splitting into columns that are polarised in opposite directions, in a pattern that depends on the cell and can differ between the joined cell and the film alone. The comparison with measurements had nearly rigid films, and doesn't test a freed one.", "In r²SCAN+rVV10 the joined cell has next to no gap, so charge may have passed between the crystals, which can keep the film polarised there. Its structure and bonding are less sure for that.", "The comparison with measurements had no search of the whole zone, and took every spin–orbit shift from r²SCAN, so it doesn't test how the edges of Ge₄As₂Te₇ are found here."], "why_null": "Values of valence_offset_eV, conduction_offset_eV, work_of_separation_J_per_m2, interface_dipole_eV and alignment that aren't known to be sound are left out."}, "run_times": ["structure search with the learned potential PET-MAD and D3 (58 atoms): 80 s on 16 vCPUs (Intel Xeon).", "r²SCAN+rVV10 potentials and edges of a bulk crystal in our DFT code, 2 runs (4 to 13 atoms): 5 to 8 s each on 16 vCPUs (AMD EPYC).", "HSE06 band edges of a bulk crystal in our DFT code, 2 runs (4 to 13 atoms): 5 to 43 s each on 16 vCPUs (AMD EPYC).", "r²SCAN+rVV10 relaxation of a slab in our DFT code, 3 runs (26 to 58 atoms): 47 to 256 s each on 16 vCPUs (AMD EPYC, Intel Xeon).", "r²SCAN+rVV10 single point of a slab in our DFT code, 3 runs (26 to 58 atoms): 19 to 265 s each on 16 vCPUs (Intel Xeon).", "r²SCAN+rVV10 single point of a slab in our DFT code, 3 runs (58 atoms): 178 to 358 s each on 16 vCPUs (Intel Xeon).", "r²SCAN+rVV10 single point of a slab in our DFT code, 4 runs (26 to 32 atoms): 48 to 189 s each on 8 vCPUs (Intel Xeon).", "potentials and band edges of a bulk crystal in our DFT code, in r²SCAN+rVV10, 2 runs (4 to 13 atoms): 4 to 7 s each on 16 vCPUs (AMD EPYC).", "r²SCAN+rVV10 relaxation of a slab in our DFT code, by its own optimiser, 2 runs (58 atoms): 237 to 245 s each on 32 vCPUs (Intel Xeon).", "r²SCAN+rVV10 relaxation of a slab in our DFT code, by its own optimiser, 2 runs (26 atoms): 56 s each on 16 vCPUs (Intel Xeon).", "HSE06 band edges of Ba₂NF, at listed points and over the zone, in our DFT code (4 atoms): 12 s on 16 vCPUs (Intel Xeon).", "HSE06 band edges of Ge₄As₂Te₇, at listed points and over the zone, in our DFT code (13 atoms): 103 s on 16 vCPUs (AMD EPYC).", "HSE06 band edges of Ge₄As₂Te₇ over the zone, without and with spin–orbit coupling, each started from r²SCAN, in our DFT code (13 atoms): 436 s on 16 vCPUs (Intel Xeon)."]}